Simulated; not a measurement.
{"material": "Pm-3n Mo₃Ge(110) on P3₂21 SiO₂(01-11)", "family": "metals on semiconductors and insulators", "design": {"substrate": "SiO2", "film": "Mo3Ge", "fit": 1}, "method": "One abrupt interface between two stoichiometric slabs in vacuum, at 0 K, with the film strained to the substrate. Indices are on the axes of each space group's standard setting. Each crystal was relaxed beforehand in r²SCAN+rVV10 in VASP. The learned potential PET-MAD ranked its faces and endings, and with D3 chose the arrangement, and but for magnetic metals and some other magnets set the film's thinning and inner displacements and each slab's far face, which DFT holds as they are. r²SCAN+rVV10 in our DFT code (PAW, 480 eV, dipole correction) relaxed up to 6 Å on each side of the interface, and the same atoms of each slab alone, for up to three pairs of endings. The values are those of the pair with the highest work of separation less the cost of its two cuts, which is the potential's less what the bare slabs gain in DFT. That pair's bare substrate is then looked up in a table, made once beforehand, of the slabs that this library's calculations relaxed for the same cut of that face. The lowest in the same cell and on the same k-mesh is taken, unless one on another mesh, or in a smaller cell that tiles this one, is clearly lower. Any with more paired anions is passed over. The table's slab is run as it stands, in this cell and on this k-mesh, and here it's 1.14 J/m² lower than the search's own. So the work of separation, the substrate's bare levels and the dipole are that slab's. The bare film is the search's own, and may not be its lowest. The field that carries the joined cell's band edges to the interface is still fitted with the search's own slab. Band edges are those of the unstrained bulk crystals in HSE06, plus any spin–orbit shift, lined up by the atoms' potentials in each slab's middle, and followed to the interface along any field there.", "check_against_measurements": {"summary": "The barriers were compared with published measurements on 249 pairs, whatever face was measured and with a pair's two barriers related by its measured gap, and were 0.45 eV off for electrons and 0.53 for holes (root mean square), with the largest misses on wide gaps. Their differences between two substrates under one metal beat predicting none, though for electrons only narrowly without the gaps of over 5 eV, but those between two metals on one substrate didn't: they were 0.44 eV off against 0.38, though 70% of those measured at 0.2 eV or more had the right sign. The works were compared with those of 62 pairs, mostly from liquid drops on ceramics or glass and then raised by 28% (the median by which the solid metals' calculated surface energies exceed their liquids' measured surface tensions), and were 0.76 J/m² too high on average, most of all on nitrides, SiC and diamond, and their differences were worse than predicting none (1.04 against 0.54 J/m²). The dipole is unchecked. Where two metals' barriers were calculated to differ by 0.65 eV or more, the measured difference was typically a third of that, so a ranking of metals is the calculation's, and may not hold in real contacts. The 25 electron barriers that were calculated at 0.6 eV or less, with 1.5 eV or more for holes, were 0.5 eV too low on average. About a fifth of the library was added after this comparison: most of its magnets, ordered alloys and semimetals, every crystal of over 24 atoms, and those with Pr, Nd or a noble gas. Eleven electron barriers with those metals, seven of them Cr's, were then 0.77 eV off, or 0.43 without Cr on BN, which was 2.2 eV too low. Three more were stopped unfinished.", "properties": {"electron barrier": {"bar": "missed, with an error in a change of substrate of 0.63 eV, against a bar of 0.40 and 1.31 for predicting no change", "least_change_taken_as_resolved": "0.65 eV"}, "hole barrier": {"bar": "missed, with an error in a change of substrate of 0.80 eV, against a bar of 0.40 and 1.71 for predicting no change", "least_change_taken_as_resolved": "0.8 eV"}}, "failed": {"a barrier's change between two metals on one substrate": "an error of 0.44 eV, against a bar of 0.40 and 0.38 for predicting no change", "work of separation": "an error in a change of 1.04 J/m², against a bar of 0.45 and 0.54 for predicting no change"}}, "known_limit": "Against measurements of liquid metals on crystals with a gap, this method's works of separation did worse than predicting no change. They are those of ideal, clean faces, and can be many times the measured ones, above all on diamond, SiC and nitrides.", "warnings": ["Nothing tests how far the two crystals would react in time, or whether this interface could be grown. Other faces, endings or oxygen contents can give very different values."], "caution": "Some of these results are doubtful; see the notes after them.", "substrate": {"formula": "SiO2", "space_group": "P3_221", "lattice_lengths_A": [4.874, 4.874, 5.383], "face": "(01-11)", "cells_in_the_ending": 1, "outer_planes_before_relaxing": "O, SiO at 0.9 Å, SiO₂ at 1.3 Å, SiO at 1.7 Å", "on_the_relaxed_bare_face": "each element's outermost atom lies at a depth of 0.0 Å for O and 0.9 Å for Si", "hse06_gap_eV": 7.86, "r2scan_rvv10_gap_without_spin_orbit_coupling_eV": 6.59, "spin_orbit_coupling_included": false, "bare_ionisation_energy_eV": 9.22, "bare_electron_affinity_eV": 1.36}, "film": {"formula": "Mo3Ge", "space_group": "Pm-3n", "lattice_lengths_A": [4.932, 4.932, 4.932], "face": "(110)", "cells_in_the_ending": 1, "outer_planes_before_relaxing": "Mo₂, Mo₂ at 0.9 Å, Mo₂ at 1.7 Å, Ge₂ at 2.6 Å", "on_the_relaxed_bare_face": "each element's outermost atom lies at a depth of 0.0 Å for Mo and 2.6 Å for Ge", "note": "The lattice lengths are the unstrained crystal's, and the bare levels the strained film's.", "bare_work_function_eV": 3.95}, "fit": "2 cells of Mo₃Ge(110) on 2 of SiO₂(01-11), with [001] along [2-1-10], in 66.7 Å² and 172 atoms; the film is strained by −1.2% and −1.9% in the plane and +1.4% along its normal", "values": {"electron_barrier_eV": 2.83, "hole_barrier_eV": 5.04, "work_of_separation_J_per_m2": 2.23, "shortest_distance_across_A": 2.08, "interface_dipole_eV": -0.23}, "standard_errors": {"electron_barrier_eV": 0.09, "hole_barrier_eV": 0.09, "interface_dipole_eV": 0.09}, "definitions": {"electron_barrier_eV": "The substrate's conduction edge less the Fermi level.", "hole_barrier_eV": "The Fermi level less the substrate's valence edge.", "work_of_separation_J_per_m2": "The energy to part the interface into two relaxed slabs, with the film still strained.", "shortest_distance_across_A": "The shortest distance between an atom of the substrate and one of the film.", "interface_dipole_eV": "How far joining raises the film's levels against the substrate's, from where a common vacuum level puts them.", "standard_errors": "Rough allowances for tied endings, a field in a slab, charge in r²SCAN's bands or a semimetal's gap on the k-mesh. They aren't statistical, and leave out the method's own error."}, "search": ["the learned potential PET-MAD, with D3's dispersion, relaxed 32 placings of 3 pairs of endings, and has a work of separation of 3.31 J/m² for this one, against its own bare slabs", "SiO₂ ends, before relaxing and in one cell of its face, in O, SiO at 0.9 Å, SiO₂ at 1.3 Å, SiO at 1.7 Å", "Mo₃Ge ends, before relaxing and in one cell of its face, in Mo₂, Mo₂ at 0.9 Å, Mo₂ at 1.7 Å, Ge₂ at 2.6 Å"], "other_endings": ["with Mo₃Ge ending in Ge, Mo₂ at 0.9 Å, Mo₂ at 1.7 Å, Mo₂ at 2.6 Å (the cut goes through a plane of Ge₂, and leaves it partly filled, with Ge), the search's own cells rank 1.07 J/m² behind in the same DFT, and that pair was taken no further", "with Mo₃Ge ending in Ge₂, Mo₂ at 0.9 Å, Mo₂ at 1.7 Å, Mo₂ at 2.6 Å, the search's own cells rank 1.50 J/m² behind in the same DFT, and that pair was taken no further"], "bonding": "shortest distance across 2.08 Å (Mo–O, the film's atom first); contacts within 1.17 times their covalent radii and 0.7 Å of both atoms' shortest: Mo–O 9.0 per nm² at 2.08–2.48 Å, Mo–Si 4.5 per nm² at 2.55–2.78 Å", "structure": {"cell_A": [[4.874, 0.0, 0.0], [0.0, 13.681, 0.0], [0.0, 0.0, 48.0]], "symbols": "O Si O O Si O O Si O O Si O O Si O O Si O O Si O O Si O O Si O O Si O O Si O O Si O O Si O O Si O O Si O O Si O O Si O O Si O O Si O O Si O O Si O O Si O O Si O O Si O O Si O O Si O O Si O O Si O O Si O O Si O O Si O O Si O O Si O O Si O O Si O O Si O Ge Ge Mo Mo Mo Mo Mo Mo Ge Ge Mo Mo Mo Mo Mo Mo Ge Ge Mo Mo Mo Mo Mo Mo Ge Ge Mo Mo Mo Mo Mo Mo Ge Ge Mo Mo Mo Mo Mo Mo Ge Ge Mo Mo Mo Mo Mo Mo Ge Ge Mo Mo Mo Mo Mo Mo Ge Ge Mo Mo Mo Mo Mo Mo", "substrate_atoms": 108, "positions_from_the_learned_potential_A": [[3.54, 5.48, 7.34], [3.81, 0.56, 9.31], [1.81, 3.47, 8.14], [4.76, 1.62, 8.6], [2.73, 4.82, 8.45], [2.3, 0.99, 9.15], [1.65, 5.86, 9.24], [1.31, 2.27, 9.02], [3.58, 4.31, 9.81], [1.1, 2.71, 10.58], [3.59, 4.7, 11.34], [4.15, 0.84, 11.25], [4.59, 5.97, 11.63], [0.17, 2.24, 11.78], [2.18, 5.14, 11.98], [4.02, 3.39, 12.2], [1.16, 6.33, 12.2], [1.11, 1.92, 13.03], [1.11, 6.65, 13.77], [1.13, 2.18, 14.63], [4.11, 5.11, 14.78], [2.09, 3.44, 14.95], [0.17, 6.4, 15.06], [4.53, 2.52, 15.18], [1.67, 0.85, 15.35], [3.57, 3.78, 15.5], [1.11, 6.16, 16.35], [3.54, 4.04, 17.09], [1.13, 6.42, 17.95], [1.67, 2.51, 18.1], [4.53, 0.84, 18.27], [2.61, 3.8, 18.38], [4.53, 6.76, 18.5], [1.67, 5.08, 18.67], [1.13, 1.18, 18.82], [3.54, 3.55, 19.67], [1.11, 1.44, 20.42], [3.72, 3.98, 21.21], [1.74, 6.99, 21.77], [4.73, 5.24, 21.27], [0.34, 1.39, 21.83], [2.3, 4.39, 21.87], [4.34, 2.74, 22.04], [1.19, 5.53, 22.12], [1.4, 1.3, 23.07], [0.78, 5.47, 23.67], [1.38, 1.51, 24.68], [4.34, 4.32, 25.74], [2.37, 2.68, 25.2], [0.22, 5.64, 25.13], [4.75, 1.79, 25.14], [4.04, 6.87, 25.31], [3.77, 2.73, 26.1], [1.45, 5.78, 26.19], [1.11, 12.32, 7.34], [1.37, 7.4, 9.31], [4.25, 10.31, 8.14], [2.32, 8.46, 8.6], [0.29, 11.66, 8.45], [4.74, 7.83, 9.15], [4.08, 12.7, 9.24], [3.75, 9.11, 9.02], [1.14, 11.15, 9.81], [3.54, 9.55, 10.58], [1.16, 11.54, 11.34], [1.71, 7.68, 11.25], [2.15, 12.81, 11.63], [2.61, 9.08, 11.78], [4.62, 11.98, 11.98], [1.58, 10.23, 12.2], [3.6, 13.17, 12.2], [3.54, 8.76, 13.03], [3.54, 13.49, 13.77], [3.57, 9.02, 14.63], [1.67, 11.96, 14.78], [4.53, 10.28, 14.95], [2.61, 13.24, 15.06], [2.09, 9.36, 15.18], [4.11, 7.69, 15.35], [1.13, 10.62, 15.5], [3.54, 13.0, 16.35], [1.11, 10.88, 17.09], [3.57, 13.26, 17.95], [4.11, 9.35, 18.1], [2.09, 7.68, 18.27], [0.17, 10.64, 18.38], [2.09, 13.6, 18.5], [4.11, 11.92, 18.67], [3.57, 8.02, 18.82], [1.11, 10.39, 19.67], [3.54, 8.28, 20.42], [1.29, 10.84, 21.2], [4.2, 0.13, 21.89], [2.3, 12.11, 21.27], [2.75, 8.25, 21.8], [4.74, 11.23, 21.85], [1.9, 9.6, 22.04], [3.62, 12.34, 22.16], [3.81, 8.12, 23.02], [3.16, 12.12, 23.69], [3.71, 8.31, 24.62], [1.58, 11.21, 25.66], [4.68, 9.44, 25.22], [2.64, 12.35, 25.17], [2.19, 8.66, 25.01], [1.9, 0.11, 25.39], [1.26, 9.56, 26.04], [3.91, 12.53, 26.18], [0.42, 0.72, 40.66], [2.86, 10.94, 40.66], [2.86, 8.29, 39.9], [0.42, 10.23, 39.89], [1.64, 12.67, 38.96], [4.08, 12.68, 38.96], [2.85, 10.05, 38.15], [0.42, 8.45, 38.14], [0.42, 10.96, 37.25], [2.86, 0.71, 37.25], [2.85, 11.82, 36.39], [0.42, 13.52, 36.39], [1.63, 9.25, 35.51], [4.07, 9.25, 35.51], [2.85, 13.53, 34.62], [0.42, 11.82, 34.62], [0.42, 0.7, 33.74], [2.85, 10.96, 33.74], [2.85, 8.41, 32.86], [0.41, 10.09, 32.86], [1.63, 12.67, 32.0], [4.08, 12.66, 31.98], [2.86, 10.12, 31.1], [0.4, 8.39, 31.09], [0.43, 10.99, 30.24], [2.88, 0.67, 30.29], [2.84, 11.87, 29.28], [0.48, 13.49, 29.24], [1.61, 9.23, 28.54], [4.04, 9.3, 28.59], [3.04, 0.03, 27.69], [0.25, 11.66, 27.62], [0.42, 7.57, 40.66], [2.86, 4.1, 40.66], [2.86, 1.45, 39.9], [0.42, 3.39, 39.89], [1.64, 5.83, 38.96], [4.08, 5.83, 38.96], [2.85, 3.21, 38.15], [0.42, 1.61, 38.14], [0.42, 4.12, 37.25], [2.86, 7.55, 37.25], [2.85, 4.98, 36.39], [0.42, 6.68, 36.39], [1.63, 2.41, 35.51], [4.07, 2.41, 35.51], [2.85, 6.69, 34.62], [0.42, 4.98, 34.62], [0.42, 7.54, 33.74], [2.85, 4.12, 33.74], [2.86, 1.57, 32.87], [0.42, 3.25, 32.87], [1.63, 5.84, 31.97], [4.06, 5.84, 32.0], [2.85, 3.28, 31.11], [0.44, 1.53, 31.12], [0.41, 4.14, 30.31], [2.83, 7.52, 30.24], [2.88, 5.04, 29.26], [0.36, 6.64, 29.27], [1.64, 2.45, 28.65], [4.07, 2.37, 28.61], [2.51, 6.85, 27.63], [0.52, 4.69, 27.73]], "relaxed_positions_A": [[3.54, 5.48, 7.34], [3.81, 0.56, 9.31], [1.81, 3.47, 8.14], [4.76, 1.62, 8.6], [2.73, 4.82, 8.45], [2.3, 0.99, 9.15], [1.65, 5.86, 9.24], [1.31, 2.27, 9.02], [3.58, 4.31, 9.81], [1.1, 2.71, 10.58], [3.59, 4.7, 11.34], [4.15, 0.84, 11.25], [4.59, 5.97, 11.63], [0.17, 2.24, 11.78], [2.18, 5.14, 11.98], [4.02, 3.39, 12.2], [1.16, 6.33, 12.2], [1.11, 1.92, 13.03], [1.11, 6.65, 13.77], [1.13, 2.18, 14.63], [4.11, 5.11, 14.78], [2.09, 3.44, 14.95], [0.17, 6.4, 15.06], [4.53, 2.52, 15.18], [1.67, 0.85, 15.35], [3.57, 3.78, 15.5], [1.11, 6.16, 16.35], [3.54, 4.04, 17.09], [1.13, 6.42, 17.95], [1.67, 2.51, 18.1], [4.53, 0.84, 18.27], [2.61, 3.8, 18.38], [4.53, 6.76, 18.5], [1.67, 5.08, 18.67], [1.13, 1.18, 18.82], [3.54, 3.55, 19.67], [1.11, 1.44, 20.42], [3.74, 4.0, 21.21], [1.75, 7.01, 21.79], [4.76, 5.26, 21.22], [0.35, 1.41, 21.86], [2.33, 4.42, 21.85], [4.36, 2.76, 22.03], [1.2, 5.55, 22.12], [1.42, 1.32, 23.07], [0.74, 5.43, 23.65], [1.39, 1.51, 24.7], [4.34, 4.31, 25.73], [2.37, 2.67, 25.25], [0.22, 5.62, 25.13], [4.75, 1.79, 25.13], [4.04, 6.85, 25.29], [3.8, 2.74, 26.12], [1.47, 5.79, 26.15], [1.11, 12.32, 7.34], [1.37, 7.4, 9.31], [4.25, 10.31, 8.14], [2.32, 8.46, 8.6], [0.29, 11.66, 8.45], [4.74, 7.83, 9.15], [4.08, 12.7, 9.24], [3.75, 9.11, 9.02], [1.14, 11.15, 9.81], [3.54, 9.55, 10.58], [1.16, 11.54, 11.34], [1.71, 7.68, 11.25], [2.15, 12.81, 11.63], [2.61, 9.08, 11.78], [4.62, 11.98, 11.98], [1.58, 10.23, 12.2], [3.6, 13.17, 12.2], [3.54, 8.76, 13.03], [3.54, 13.49, 13.77], [3.57, 9.02, 14.63], [1.67, 11.96, 14.78], [4.53, 10.28, 14.95], [2.61, 13.24, 15.06], [2.09, 9.36, 15.18], [4.11, 7.69, 15.35], [1.13, 10.62, 15.5], [3.54, 13.0, 16.35], [1.11, 10.88, 17.09], [3.57, 13.26, 17.95], [4.11, 9.35, 18.1], [2.09, 7.68, 18.27], [0.17, 10.64, 18.38], [2.09, 13.6, 18.5], [4.11, 11.92, 18.67], [3.57, 8.02, 18.82], [1.11, 10.39, 19.67], [3.54, 8.28, 20.42], [1.3, 10.86, 21.21], [4.21, 0.15, 21.89], [2.32, 12.12, 21.23], [2.76, 8.26, 21.82], [4.75, 11.25, 21.84], [1.92, 9.62, 22.02], [3.63, 12.36, 22.16], [3.84, 8.15, 23.02], [3.15, 12.12, 23.67], [3.73, 8.32, 24.64], [1.59, 11.18, 25.64], [4.7, 9.41, 25.28], [2.64, 12.33, 25.16], [2.2, 8.66, 24.98], [1.87, 0.08, 25.35], [1.3, 9.55, 26.06], [3.9, 12.49, 26.16], [0.4, 0.71, 40.74], [2.83, 10.93, 40.74], [2.83, 8.27, 39.98], [0.4, 10.21, 39.97], [1.61, 12.66, 39.04], [4.05, 12.66, 39.04], [2.83, 10.04, 38.23], [0.39, 8.44, 38.22], [0.4, 10.95, 37.33], [2.83, 0.69, 37.33], [2.83, 11.81, 36.47], [0.39, 13.51, 36.47], [1.61, 9.24, 35.59], [4.05, 9.24, 35.59], [2.83, 13.51, 34.7], [0.39, 11.8, 34.7], [0.39, 0.69, 33.82], [2.83, 10.95, 33.82], [2.82, 8.4, 32.92], [0.4, 10.08, 32.92], [1.62, 12.66, 32.07], [4.06, 12.65, 32.06], [2.83, 10.12, 31.18], [0.37, 8.35, 31.18], [0.39, 10.97, 30.28], [2.85, 0.67, 30.34], [2.81, 11.84, 29.35], [0.41, 13.49, 29.31], [1.56, 9.22, 28.58], [3.97, 9.28, 28.64], [3.03, -0.08, 27.73], [0.24, 11.71, 27.65], [0.4, 7.55, 40.74], [2.83, 4.09, 40.74], [2.83, 1.43, 39.98], [0.4, 3.37, 39.97], [1.61, 5.82, 39.04], [4.05, 5.82, 39.04], [2.83, 3.2, 38.23], [0.39, 1.6, 38.22], [0.4, 4.11, 37.33], [2.83, 7.53, 37.33], [2.83, 4.97, 36.47], [0.39, 6.67, 36.47], [1.61, 2.4, 35.59], [4.05, 2.4, 35.59], [2.83, 6.67, 34.7], [0.39, 4.96, 34.7], [0.39, 7.53, 33.82], [2.83, 4.11, 33.82], [2.84, 1.56, 32.93], [0.39, 3.24, 32.93], [1.6, 5.82, 32.06], [4.04, 5.83, 32.07], [2.83, 3.29, 31.19], [0.41, 1.51, 31.2], [0.39, 4.13, 30.33], [2.8, 7.52, 30.29], [2.83, 5.02, 29.32], [0.35, 6.65, 29.33], [1.63, 2.42, 28.69], [4.05, 2.39, 28.64], [2.56, 6.76, 27.65], [0.56, 4.77, 27.75]], "largest_force_eV_per_A": 0.059}, "notes_on_the_results": {"warnings": ["The slab of SiO₂ carries a field, by which its levels are put 0.59 eV higher at the interface than in its middle. The values are less sure for that.", "Alone, the slab of SiO₂ has states deep in its gap, as a face that isn't fully reconstructed does. Its bare levels, the dipole and the work may therefore be far from a real surface's, and so may the line-up where the crystals hardly bond.", "Alone, the slab of SiO₂ has rearranged, moving an atom of O by 1.9 Å. Its bare levels are that slab's, and the work is measured against it.", "The method joins the film to the table's slab again only where under 0.5 J/m² of work is left, so this joined cell is the search's own, and may not be the lowest. A lower one would have a higher work, and could have another line-up and dipole.", "The comparison with measurements had each search's own bare slabs and joined cell, so it doesn't test a work that is found this way."]}, "run_times": ["structure search with the learned potential PET-MAD and D3 (172 atoms): 709 s on 16 vCPUs (AMD EPYC).", "r²SCAN+rVV10 potentials and edges of a bulk crystal in our DFT code (9 atoms): 8 s on 16 vCPUs (AMD EPYC).", "HSE06 band edges of a bulk crystal in our DFT code (9 atoms): 16 s on 16 vCPUs (AMD EPYC).", "r²SCAN+rVV10 relaxation of a slab in our DFT code, 7 runs (64 to 172 atoms): 106 to 1,604 s each on 16 vCPUs (AMD EPYC, Intel Xeon).", "r²SCAN+rVV10 single point of a slab in our DFT code, 7 runs (64 to 172 atoms): 77 to 847 s each on 16 vCPUs (AMD EPYC, Intel Xeon).", "r²SCAN+rVV10 single point of the table's slab in our DFT code (108 atoms): 188 s on 16 vCPUs (Intel Xeon).", "HSE06 band edges of SiO₂, at listed points and over the zone, in our DFT code (9 atoms): 8 s on 16 vCPUs (AMD EPYC)."]}